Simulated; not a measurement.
{"material": "P6₃/m LaBr₃(10-10) on P6₃/mmc InSe(0001)", "family": "junctions of semiconductors and insulators", "design": {"substrate": "InSe", "film": "LaBr3", "fit": 1}, "method": "One abrupt interface between two stoichiometric slabs in vacuum, at 0 K, with the film strained to the substrate. Indices are on the axes of each space group's standard setting. Each crystal was relaxed beforehand in r²SCAN+rVV10 in VASP. The learned potential PET-MAD ranked its faces and endings, and with D3 chose the arrangement, and but for magnetic metals and some other magnets set the film's thinning and inner displacements and each slab's far face, which DFT holds as they are. r²SCAN+rVV10 in our DFT code (PAW, 480 eV, dipole correction) relaxed up to 6 Å on each side of the interface, and the same atoms of each slab alone, for up to three pairs of endings. The values are those of the pair with the highest work of separation less the cost of its two cuts, which is the potential's less what the bare slabs gain in DFT. Band edges are those of the unstrained bulk crystals in HSE06, plus any spin–orbit shift from r²SCAN in VASP, lined up by the atoms' potentials in each slab's middle, and followed to the interface along any field there.", "check_against_measurements": {"summary": "The valence offsets were compared with published measurements on 103 pairs, whatever face was measured, and the conduction offsets on 40, many of them derived from measured gaps. They were 0.91 and 0.93 eV off (root mean square). Half of the valence offsets were within 0.38 eV, but 19 missed by over 1 eV, and the worst by 3.9 eV. Sorted afterwards, those with a face that is said to be made neutral by a partly filled plane, or with a warning of a field, did no better than predicting no change, and those with a gap of over 6 eV were about 1.2 eV off. The work and the dipole are unchecked. About a fifth of the library was added after this comparison: most of its magnets, ordered alloys and semimetals, every crystal of over 24 atoms, and those with Pr, Nd or a noble gas.", "properties": {"valence offset": {"bar": "missed, with a mean error in a change of 0.92 eV, against a bar of 0.35 and 1.76 for predicting no change", "least_change_taken_as_resolved": "0.95 eV"}, "conduction offset": {"bar": "missed, with a mean error in a change of 0.70 eV, against a bar of 0.35 and 1.42 for predicting no change", "least_change_taken_as_resolved": "0.95 eV"}}}, "warnings": ["Nothing tests how far the two crystals would react in time, or whether this interface could be grown. Other faces, endings or oxygen contents can give very different values."], "substrate": {"formula": "InSe", "space_group": "P6_3/mmc", "lattice_lengths_A": [4.026, 4.026, 16.911], "face": "(0001)", "cells_in_the_ending": 1, "outer_planes_before_relaxing": "Se, In at 1.3 Å", "on_the_relaxed_bare_face": "each element's outermost atom lies at a depth of 0.0 Å for Se and 1.3 Å for In", "hse06_gap_eV": 1.12, "r2scan_rvv10_gap_without_spin_orbit_coupling_eV": 0.81, "spin_orbit_coupling_included": true, "bare_ionisation_energy_eV": 5.69, "bare_electron_affinity_eV": 4.57}, "film": {"formula": "LaBr3", "space_group": "P6_3/m", "lattice_lengths_A": [7.973, 7.973, 4.515], "face": "(10-10)", "cells_in_the_ending": 1, "outer_planes_before_relaxing": "Br, LaBr at 1.6 Å, Br at 2.1 Å", "on_the_relaxed_bare_face": "each element's outermost atom lies at a depth of 0.0 Å for Br and 1.8 Å for La", "note": "The lattice lengths are the unstrained crystal's, and the bare levels the strained film's.", "hse06_gap_eV": 4.4, "r2scan_rvv10_gap_without_spin_orbit_coupling_eV": 3.61, "spin_orbit_coupling_included": true, "bare_ionisation_energy_eV": 7.66, "bare_electron_affinity_eV": 3.26}, "fit": "3 cells of LaBr₃(10-10) on 8 of InSe(0001), with [1-210] along [11-20], in 112.3 Å² and 168 atoms; the film is strained by +2.9% and +1.0% in the plane and −2.1% along its normal", "values": {"valence_offset_eV": -1.93, "conduction_offset_eV": 1.35, "work_of_separation_J_per_m2": 0.13, "shortest_distance_across_A": 3.45, "interface_dipole_eV": 0.04, "alignment": "straddling (type I), with the lower conduction edge in InSe and the higher valence edge in InSe"}, "standard_errors": {}, "definitions": {"valence_offset_eV": "The film's valence edge less the substrate's.", "conduction_offset_eV": "The film's conduction edge less the substrate's.", "work_of_separation_J_per_m2": "The energy to part the interface into two relaxed slabs, with the film still strained.", "shortest_distance_across_A": "The shortest distance between an atom of the substrate and one of the film.", "interface_dipole_eV": "How far joining raises the film's levels against the substrate's, from where a common vacuum level puts them."}, "search": ["the learned potential PET-MAD, with D3's dispersion, relaxed 32 placings, and has a work of separation of 0.16 J/m² for this one", "InSe ends, before relaxing and in one cell of its face, in Se, In at 1.3 Å", "LaBr₃ ends, before relaxing and in one cell of its face, in Br, LaBr at 1.6 Å, Br at 2.1 Å"], "other_endings": [], "bonding": "shortest distance across 3.45 Å (Br–Se, the film's atom first); contacts within 1.17 times their covalent radii and 0.7 Å of both atoms' shortest: none", "structure": {"cell_A": [[8.051, 0.0, 0.0], [0.0, 13.945, 0.0], [0.0, 0.0, 57.6]], "symbols": "Se In In Se Se In In Se Se In In Se Se In In Se Se In In Se Se In In Se Se In In Se Se In In Se Se In In Se Se In In Se Se In In Se Se In In Se Se In In Se Se In In Se Se In In Se Se In In Se Se In In Se Se In In Se Se In In Se Se In In Se Se In In Se Se In In Se Se In In Se Se In In Se Br Br La Br Br La Br Br Br Br La Br Br La Br Br Br Br La Br Br La Br Br Br Br La Br Br La Br Br Br Br La Br Br La Br Br Br Br La Br Br La Br Br Br Br La Br Br La Br Br Br Br La Br Br La Br Br Br Br La Br Br La Br Br", "substrate_atoms": 96, "positions_from_the_learned_potential_A": [[0.01, 2.33, 6.64], [2.02, 1.17, 7.91], [2.01, 1.16, 10.71], [0.0, 2.32, 11.98], [2.01, 1.16, 15.11], [0.0, 2.32, 16.38], [0.0, 2.32, 19.17], [2.01, 1.16, 20.43], [0.0, 2.32, 23.56], [2.01, 1.16, 24.84], [2.02, 1.16, 27.65], [0.0, 2.36, 28.88], [4.03, 2.33, 6.64], [6.04, 1.17, 7.91], [6.04, 1.16, 10.71], [4.03, 2.32, 11.98], [6.04, 1.16, 15.11], [4.03, 2.32, 16.38], [4.03, 2.32, 19.17], [6.04, 1.16, 20.43], [4.03, 2.32, 23.56], [6.04, 1.16, 24.85], [6.03, 1.15, 27.66], [4.02, 2.32, 28.93], [2.02, 5.82, 6.64], [4.03, 4.66, 7.91], [4.03, 4.65, 10.71], [2.01, 5.81, 11.98], [4.03, 4.65, 15.11], [2.01, 5.81, 16.38], [2.01, 5.81, 19.17], [4.03, 4.65, 20.43], [2.01, 5.81, 23.56], [4.02, 4.64, 24.83], [3.99, 4.62, 27.62], [2.0, 5.81, 28.91], [0.01, 9.3, 6.64], [2.02, 8.14, 7.91], [2.01, 8.13, 10.71], [0.0, 9.3, 11.98], [2.01, 8.13, 15.11], [0.0, 9.3, 16.38], [0.0, 9.3, 19.17], [2.01, 8.13, 20.43], [0.0, 9.3, 23.56], [2.02, 8.13, 24.82], [2.05, 8.1, 27.6], [0.02, 9.25, 28.81], [6.04, 5.82, 6.64], [0.01, 4.66, 7.91], [8.05, 4.65, 10.71], [6.04, 5.81, 11.98], [8.05, 4.65, 15.11], [6.04, 5.81, 16.38], [6.04, 5.81, 19.17], [8.05, 4.65, 20.43], [6.04, 5.81, 23.56], [0.0, 4.65, 24.83], [8.04, 4.67, 27.62], [5.99, 5.82, 28.83], [4.03, 9.3, 6.64], [6.04, 8.14, 7.91], [6.04, 8.13, 10.71], [4.03, 9.3, 11.98], [6.04, 8.13, 15.11], [4.03, 9.3, 16.38], [4.03, 9.3, 19.17], [6.04, 8.13, 20.43], [4.03, 9.3, 23.56], [6.04, 8.14, 24.82], [6.02, 8.14, 27.59], [4.03, 9.29, 28.91], [2.02, 12.79, 6.64], [4.03, 11.63, 7.91], [4.03, 11.62, 10.71], [2.01, 12.78, 11.98], [4.03, 11.62, 15.11], [2.01, 12.78, 16.38], [2.01, 12.78, 19.17], [4.03, 11.62, 20.43], [2.01, 12.78, 23.56], [4.03, 11.62, 24.84], [4.01, 11.61, 27.65], [1.99, 12.78, 28.92], [6.04, 12.79, 6.64], [0.01, 11.63, 7.91], [0.0, 11.62, 10.71], [6.04, 12.78, 11.98], [0.0, 11.62, 15.11], [6.04, 12.78, 16.38], [6.04, 12.78, 19.17], [0.0, 11.62, 20.43], [6.04, 12.78, 23.56], [8.05, 11.62, 24.84], [8.04, 11.62, 27.64], [6.03, 12.76, 28.92], [5.18, 3.05, 50.96], [2.08, 3.05, 49.51], [4.27, 5.37, 49.19], [7.35, 5.37, 48.95], [5.1, 3.05, 47.28], [0.2, 3.05, 47.05], [2.29, 5.37, 46.81], [7.04, 5.37, 45.37], [1.45, 3.06, 44.2], [6.16, 3.05, 42.76], [0.22, 5.37, 42.51], [3.37, 5.38, 42.2], [1.09, 3.05, 40.61], [4.25, 3.05, 40.3], [6.35, 5.38, 40.05], [3.01, 5.37, 38.61], [5.48, 3.06, 37.44], [2.18, 3.05, 36.01], [4.28, 5.38, 35.77], [7.44, 5.38, 35.55], [5.19, 3.05, 33.86], [0.22, 3.04, 33.66], [2.41, 5.37, 33.3], [7.39, 5.35, 31.91], [5.18, 7.7, 50.96], [2.08, 7.7, 49.51], [4.27, 10.02, 49.19], [7.35, 10.02, 48.95], [5.1, 7.7, 47.28], [0.2, 7.69, 47.05], [2.29, 10.02, 46.81], [7.04, 10.02, 45.37], [1.45, 7.71, 44.2], [6.16, 7.69, 42.76], [0.22, 10.02, 42.51], [3.37, 10.03, 42.2], [1.09, 7.7, 40.61], [4.25, 7.7, 40.3], [6.35, 10.03, 40.05], [3.01, 10.02, 38.61], [5.48, 7.71, 37.44], [2.18, 7.71, 36.0], [4.27, 10.03, 35.77], [7.43, 10.02, 35.58], [5.18, 7.69, 33.85], [0.2, 7.7, 33.67], [2.36, 10.02, 33.26], [7.22, 10.08, 31.98], [5.18, 12.35, 50.96], [2.08, 12.34, 49.51], [4.27, 0.73, 49.19], [7.35, 0.72, 48.95], [5.1, 12.34, 47.28], [0.2, 12.34, 47.05], [2.29, 0.72, 46.81], [7.04, 0.72, 45.37], [1.45, 12.36, 44.2], [6.16, 12.34, 42.76], [0.22, 0.73, 42.51], [3.37, 0.73, 42.2], [1.09, 12.34, 40.61], [4.25, 12.35, 40.3], [6.35, 0.73, 40.05], [3.01, 0.72, 38.61], [5.48, 12.36, 37.44], [2.17, 12.34, 36.01], [4.27, 0.73, 35.77], [7.43, 0.73, 35.56], [5.15, 12.36, 33.88], [0.19, 12.35, 33.69], [2.38, 0.73, 33.28], [7.31, 0.68, 31.91]], "relaxed_positions_A": [[0.01, 2.33, 6.64], [2.02, 1.17, 7.91], [2.01, 1.16, 10.71], [0.0, 2.32, 11.98], [2.01, 1.16, 15.11], [0.0, 2.32, 16.38], [0.0, 2.32, 19.17], [2.01, 1.16, 20.43], [0.0, 2.32, 23.56], [2.01, 1.16, 24.84], [2.02, 1.16, 27.63], [0.01, 2.36, 28.86], [4.03, 2.33, 6.64], [6.04, 1.17, 7.91], [6.04, 1.16, 10.71], [4.03, 2.32, 11.98], [6.04, 1.16, 15.11], [4.03, 2.32, 16.38], [4.03, 2.32, 19.17], [6.04, 1.16, 20.43], [4.03, 2.32, 23.56], [6.04, 1.16, 24.84], [6.04, 1.16, 27.64], [4.03, 2.32, 28.92], [2.02, 5.82, 6.64], [4.03, 4.66, 7.91], [4.03, 4.65, 10.71], [2.01, 5.81, 11.98], [4.03, 4.65, 15.11], [2.01, 5.81, 16.38], [2.01, 5.81, 19.17], [4.03, 4.65, 20.43], [2.01, 5.81, 23.56], [4.02, 4.65, 24.82], [3.98, 4.62, 27.6], [2.01, 5.81, 28.9], [0.01, 9.3, 6.64], [2.02, 8.14, 7.91], [2.01, 8.13, 10.71], [0.0, 9.3, 11.98], [2.01, 8.13, 15.11], [0.0, 9.3, 16.38], [0.0, 9.3, 19.17], [2.01, 8.13, 20.43], [0.0, 9.3, 23.56], [2.02, 8.13, 24.81], [2.06, 8.11, 27.58], [0.03, 9.26, 28.79], [6.04, 5.82, 6.64], [0.01, 4.66, 7.91], [8.05, 4.65, 10.71], [6.04, 5.81, 11.98], [8.05, 4.65, 15.11], [6.04, 5.81, 16.38], [6.04, 5.81, 19.17], [8.05, 4.65, 20.43], [6.04, 5.81, 23.56], [0.0, 4.65, 24.82], [8.04, 4.68, 27.6], [5.99, 5.82, 28.81], [4.03, 9.3, 6.64], [6.04, 8.14, 7.91], [6.04, 8.13, 10.71], [4.03, 9.3, 11.98], [6.04, 8.13, 15.11], [4.03, 9.3, 16.38], [4.03, 9.3, 19.17], [6.04, 8.13, 20.43], [4.03, 9.3, 23.56], [6.03, 8.14, 24.81], [6.01, 8.15, 27.58], [4.03, 9.29, 28.91], [2.02, 12.79, 6.64], [4.03, 11.63, 7.91], [4.03, 11.62, 10.71], [2.01, 12.78, 11.98], [4.03, 11.62, 15.11], [2.01, 12.78, 16.38], [2.01, 12.78, 19.17], [4.03, 11.62, 20.43], [2.01, 12.78, 23.56], [4.02, 11.62, 24.84], [4.01, 11.62, 27.63], [2.0, 12.78, 28.92], [6.04, 12.79, 6.64], [0.01, 11.63, 7.91], [0.0, 11.62, 10.71], [6.04, 12.78, 11.98], [0.0, 11.62, 15.11], [6.04, 12.78, 16.38], [6.04, 12.78, 19.17], [0.0, 11.62, 20.43], [6.04, 12.78, 23.56], [8.05, 11.63, 24.83], [8.05, 11.63, 27.62], [6.03, 12.77, 28.9], [5.18, 3.05, 50.99], [2.08, 3.04, 49.54], [4.28, 5.37, 49.22], [7.36, 5.37, 48.98], [5.1, 3.04, 47.31], [0.2, 3.04, 47.08], [2.3, 5.37, 46.84], [7.05, 5.36, 45.4], [1.46, 3.06, 44.23], [6.17, 3.04, 42.79], [0.22, 5.37, 42.54], [3.38, 5.37, 42.23], [1.1, 3.04, 40.64], [4.25, 3.05, 40.33], [6.36, 5.38, 40.08], [3.02, 5.36, 38.64], [5.48, 3.06, 37.47], [2.18, 3.05, 36.04], [4.29, 5.37, 35.77], [7.44, 5.37, 35.6], [5.18, 3.05, 33.87], [0.22, 3.03, 33.67], [2.42, 5.37, 33.31], [7.37, 5.36, 31.96], [5.18, 7.69, 50.99], [2.08, 7.69, 49.54], [4.28, 10.02, 49.22], [7.36, 10.02, 48.98], [5.1, 7.69, 47.31], [0.2, 7.69, 47.08], [2.3, 10.02, 46.84], [7.05, 10.01, 45.4], [1.46, 7.7, 44.23], [6.17, 7.69, 42.79], [0.22, 10.02, 42.54], [3.38, 10.02, 42.23], [1.1, 7.69, 40.64], [4.25, 7.69, 40.33], [6.36, 10.03, 40.08], [3.02, 10.01, 38.64], [5.48, 7.7, 37.47], [2.18, 7.7, 36.04], [4.28, 10.02, 35.76], [7.43, 10.02, 35.63], [5.17, 7.69, 33.87], [0.2, 7.7, 33.68], [2.38, 10.01, 33.27], [7.22, 10.07, 32.02], [5.18, 12.34, 50.99], [2.08, 12.34, 49.54], [4.28, 0.72, 49.22], [7.36, 0.72, 48.98], [5.1, 12.34, 47.31], [0.2, 12.34, 47.08], [2.3, 0.72, 46.84], [7.05, 0.72, 45.4], [1.46, 12.35, 44.23], [6.17, 12.34, 42.79], [0.22, 0.72, 42.54], [3.38, 0.73, 42.23], [1.1, 12.34, 40.64], [4.25, 12.34, 40.33], [6.36, 0.73, 40.08], [3.02, 0.72, 38.64], [5.48, 12.35, 37.47], [2.17, 12.34, 36.04], [4.28, 0.73, 35.77], [7.44, 0.73, 35.61], [5.14, 12.36, 33.89], [0.19, 12.35, 33.69], [2.4, 0.73, 33.28], [7.29, 0.69, 31.96]], "largest_force_eV_per_A": 0.068}, "run_times": ["structure search with the learned potential PET-MAD and D3 (168 atoms): 188 s on 16 vCPUs (AMD EPYC).", "r²SCAN+rVV10 potentials and edges of a bulk crystal in our DFT code, 2 runs (8 atoms): 8 s each on 16 vCPUs (AMD EPYC, Intel Xeon).", "HSE06 band edges of a bulk crystal in our DFT code, 2 runs (8 atoms): 10 to 14 s each on 16 vCPUs (AMD EPYC, Intel Xeon).", "r²SCAN+rVV10 relaxation of a slab in our DFT code, 3 runs (72 to 168 atoms): 45 to 428 s each on 16 vCPUs (Intel Xeon).", "r²SCAN+rVV10 single point of a slab in our DFT code, 3 runs (72 to 168 atoms): 34 to 332 s each on 16 vCPUs (Intel Xeon)."]}